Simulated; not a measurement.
{"subject": "a clean grain boundary", "material": "Al3Sc (L12)", "boundary": "Σ3 (22-1)/(001)[1-10] asymmetric tilt boundary", "method": "Plane-wave PAW DFT in our DFT code, at 0 K, without vibrations or spin–orbit coupling. The cell is a periodic bicrystal of 76 atoms, with two equivalent boundaries about 13 Å apart. r²SCAN relaxed its atoms (to 0.01 eV/Å, from a shaken start in place of the program's test for saddles) and its third vector, with the other two held at r²SCAN's bulk lattice. The boundary's energy is the bicrystal's excess over the perfect crystal, on the same k-points in the plane. The work of separation is the energy to part one boundary into two faces in the same repeat, so it has no plastic work and no larger reconstruction. The faces are as the cut leaves them, and may keep part of the boundary. r²SCAN relaxed the faces on a coarser mesh, and their energy is on the bicrystal's. The values in PBEsol and RPBE are single points on r²SCAN's structures, scaled evenly to each method's own bulk volume. The bicrystal's mesh has 78 k-points, a Gaussian smearing of 0.15 eV is extrapolated to none, and the smooth cutoff's middle is 450 eV in r²SCAN, 450 eV in PBEsol and 450 eV in RPBE. The search for lower electronic states was on for these energies.", "search": "Potentials only proposed the structures. 511 trials, many with annealing, varied the grains' slide and the boundary's number of atoms, in repeats of up to 2 coincidence cells, at the crystal's own composition. Most ran on the learned potential NEP89, and the learned potential PET-MAD ranked the best. The first two searches, which were independent, ended on the same energy. r²SCAN relaxed 6 candidates, and this is the lowest that ended soundly, or the simplest within 0.003 J/m² plus 0.7% of it. The cut is the weakest that the potential found among 53 flat and wavy ones, with the two weakest compared in r²SCAN.", "lab_check": "Our energies of conducting compounds' boundaries have no lab check, as we found no usable measurement.", "our_tests": "These are of samples from all our crystals. Of 62 boundaries searched again, about three times as long and from other seeds, 4 fell by 3 to 5% in energy and no other by over 1%. In 30, grains 1.7 times as thick changed the energy by 1.3% on average (at most 6.5%), and the excess volume by 0.03 Å (10% of its mean). Relaxing 13 again, with no symmetry and the program's own tolerances and test for saddles, left 12 within 0.5%, while one grain of the other transformed. On six, VASP's r²SCAN was within 3% of our DFT code's in the work of separation, and in the energy within 4%, or 0.003 J/m² for a twin of 0.02.", "doubts": ["Its work of separation is an upper bound, as a larger repeat or a further search may find a weaker cut."], "geometry": {"disorientation_deg": 60.0, "lower_grain's_directions": {"x": "[1-10]", "y": "[-1-1-4]"}, "r²SCAN_lattice_constants_A": [4.087, 4.087, 4.087], "in_series": ["the misorientation of the (111) twin, on other planes through [1-10], at 54.7° (the plane's inclination to (111))"]}, "boundary_energy_J_m2": {"r²SCAN": 0.881, "PBEsol": 0.877, "RPBE": 0.743}, "work_of_separation_J_m2": {"r²SCAN": 2.15, "PBEsol": 2.29, "RPBE": 1.8}, "agreement": "The methods agree on the sign of the boundary's energy, and span 16% of r²SCAN's value. The methods agree on the sign of the work of separation, and span 23% of r²SCAN's value.", "r²SCAN_form": {"about": "A bond joins unlike atoms within 3.61 Å, so any between like atoms go uncounted. An atom is disturbed if its nearest shells, of twelve or more atoms, lie, as a root mean square, over a tenth of the shortest bond from their places in either grain. A hole's radius is the distance from its middle to the nearest nucleus. Counts are for one boundary.", "excess_volume_A3_per_A2": 0.27, "repeat_in_coincidence_cells": 1, "repeat's_area_A2": 50.1, "the_boundary's_plane_is": "no mirror or glide plane", "disturbed_atoms_per_nm2": 27.9, "net_bonds_missing_per_nm2": 8.0, "bonds_cut_in_separation_per_nm2": 20.0, "shortest_distances_A": {"bicrystal": {"Al–Al": 2.52, "Al–Sc": 2.8, "Sc–Sc": 3.68}, "bulk": {"Al–Al": 2.89, "Al–Sc": 2.89, "Sc–Sc": 4.09}}, "roomiest_hole's_radius_A": {"bicrystal": 2.38, "bulk": 2.04}}, "r²SCAN_sites": {"about": "The 12 most disturbed of the boundary's unlike sites, and then the bulk's.", "columns": ["element", "height_over_the_boundary_A", "in_each_repeat", "bonds", "shortest_bond_A", "mean_bond_A", "voronoi_volume_A3"], "rows": [["Al", 0.32, 2, 3, 2.8, 2.85, 17.0], ["Al", -1.7, 2, 3, 2.8, 2.85, 17.1], ["Al", 0.0, 2, 4, 2.81, 2.94, 17.1], ["Sc", -0.7, 1, 10, 2.81, 2.89, 19.6], ["Al", -0.8, 1, 4, 2.89, 2.91, 19.0], ["Sc", 2.05, 1, 11, 2.87, 2.93, 19.1], ["Al", 2.2, 1, 5, 2.85, 2.89, 18.6], ["Al", 2.22, 1, 4, 2.89, 2.91, 19.2], ["Sc", 2.22, 1, 10, 2.8, 2.86, 19.1], ["Al", -1.99, 1, 3, 2.89, 2.92, 17.3], ["Sc", -2.04, 1, 13, 2.89, 2.95, 17.7], ["Sc", 2.21, 1, 12, 2.81, 2.88, 16.9], ["Sc", "bulk", null, 12, 2.89, 2.89, 17.1], ["Al", "bulk", null, 4, 2.89, 2.89, 17.1]]}, "r²SCAN_other_forms": [{"repeat_in_coincidence_cells": 2, "boundary_energy_J_m2": 0.889, "excess_volume_A3_per_A2": 0.39}, {"repeat_in_coincidence_cells": 2, "boundary_energy_J_m2": 0.9, "excess_volume_A3_per_A2": 0.42}], "r²SCAN_structure": {"about": "The relaxed bicrystal, in Cartesian Å. One boundary lies at z = 13.21, and the other at about -1.", "cell": [[5.779, 0.0, 0.0], [-2.89, 8.669, 0.0], [2.89, -3.783, 26.418]], "atoms": ["Sc 1.44 4.21 0.03", "Al 4.33 4.19 0.13", "Al 2.86 1.97 1.03", "Al 0.03 1.97 1.03", "Al -1.44 8.12 1.33", "Sc 1.44 8.14 1.37", "Al -0.01 5.75 2.10", "Al 2.90 5.75 2.10", "Al 1.44 3.40 2.90", "Sc 4.33 3.40 2.94", "Al 2.89 0.95 3.56", "Al 0.00 0.95 3.56", "Al 1.44 7.22 4.17", "Sc -1.44 7.21 4.17", "Al 0.00 4.83 4.91", "Al 2.89 4.83 4.91", "Sc 1.44 2.40 5.61", "Al 4.33 2.38 5.61", "Al 2.89 0.00 6.27", "Al 5.78 0.00 6.27", "Al -1.44 6.29 6.93", "Sc 1.44 6.27 6.93", "Al 2.89 3.84 7.63", "Al 0.00 3.84 7.63", "Al 1.44 1.45 8.37", "Sc 4.33 1.46 8.37", "Al 2.89 -0.95 8.98", "Al 5.78 -0.95 8.98", "Sc 4.33 5.27 9.60", "Al 1.44 5.26 9.64", "Al 2.90 2.92 10.44", "Al -0.01 2.92 10.44", "Sc 1.44 0.53 11.17", "Al 4.33 0.54 11.22", "Al 0.03 6.70 11.51", "Al 2.86 6.70 11.51", "Al 4.33 4.48 12.41", "Sc 1.44 4.46 12.51", "Al 5.70 2.20 13.20", "Al 2.97 2.20 13.20", "Al 2.91 -0.45 13.53", "Al 5.76 -0.45 13.53", "Sc 4.33 3.85 15.26", "Al 4.33 0.99 15.41", "Al 1.44 3.87 15.41", "Sc 1.44 1.02 15.42", "Sc 4.33 -1.95 15.42", "Al 7.22 -1.90 15.43", "Al -0.01 5.31 17.41", "Al 2.90 5.31 17.41", "Al 2.90 2.45 17.41", "Al 5.77 2.45 17.41", "Al 2.89 -0.46 17.44", "Al 5.78 -0.46 17.44", "Al 1.44 3.89 19.48", "Sc 1.44 1.00 19.48", "Al 7.22 -1.89 19.48", "Sc 4.33 -1.89 19.48", "Al 4.33 0.99 19.49", "Sc 4.33 3.88 19.48", "Al 2.89 5.35 21.52", "Al 0.00 5.35 21.52", "Al 2.88 2.43 21.55", "Al 5.79 2.43 21.55", "Al 5.79 -0.42 21.55", "Al 2.88 -0.42 21.55", "Al 7.22 -1.88 23.53", "Sc 4.33 -1.83 23.54", "Sc 4.33 3.87 23.54", "Al 1.44 3.90 23.55", "Al 4.33 1.01 23.55", "Sc 1.44 1.03 23.70", "Al 5.76 -3.33 25.44", "Al 2.91 -3.33 25.44", "Al 5.85 2.68 25.76", "Al 2.81 2.68 25.76"]}, "run_times": ["search for the boundary's low forms, on the learned potential NEP89 (in LAMMPS) and the learned potential PET-MAD, 2 runs: 342 to 375 s each on 16 vCPUs (AMD EPYC).", "r²SCAN relaxation of the bulk, in our DFT code (4 atoms): 14 s on 16 vCPUs (AMD EPYC).", "r²SCAN relaxation of one form of the boundary, with single points of it and of the perfect crystal, in our DFT code, 3 runs (76 to 92 atoms): 158 to 416 s each on 16 vCPUs (AMD EPYC).", "r²SCAN relaxation of one form of the boundary, with single points of it and of the perfect crystal, in our DFT code, 3 runs (160 to 184 atoms): 216 to 293 s each on 32 vCPUs (AMD EPYC).", "r²SCAN single points of the bicrystal and the perfect crystal, in our DFT code (76 atoms): 1,042 s on 16 vCPUs (AMD EPYC).", "search for the weakest cut, on the learned potential PET-MAD (76 atoms): 66 s on 16 vCPUs (AMD EPYC).", "r²SCAN relaxation and single point of the cleaved cell, in our DFT code, 2 runs (76 atoms): 430 to 613 s each on 16 vCPUs (AMD EPYC).", "PBEsol relaxation of the bulk, in our DFT code (4 atoms): 10 s on 16 vCPUs (AMD EPYC).", "PBEsol single points of the bicrystal and the perfect crystal, in our DFT code (76 atoms): 485 s on 16 vCPUs (AMD EPYC).", "PBEsol single point of the cleaved cell, in our DFT code (76 atoms): 154 s on 16 vCPUs (AMD EPYC).", "RPBE relaxation of the bulk, in our DFT code (4 atoms): 14 s on 16 vCPUs (AMD EPYC).", "RPBE single points of the bicrystal and the perfect crystal, in our DFT code (76 atoms): 605 s on 16 vCPUs (AMD EPYC).", "RPBE single point of the cleaved cell, in our DFT code (76 atoms): 221 s on 16 vCPUs (AMD EPYC).", "r²SCAN single points of the bicrystal and the perfect crystal, in our DFT code, 2 runs (160 to 184 atoms): 495 to 869 s each on 32 vCPUs (AMD EPYC)."]}